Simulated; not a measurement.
{"material": "I-42d SiO₂(100) on Imma Zn₂SnO₄(010) [spinel (110)]", "family": "junctions of semiconductors and insulators", "design": {"substrate": "Zn2SnO4", "film": "SiO2 I-42d", "fit": 1}, "method": "One abrupt interface between two stoichiometric slabs in vacuum, at 0 K, with the film strained to the substrate. Indices are on the axes of each space group's standard setting. Each crystal was relaxed beforehand in r²SCAN+rVV10 in VASP. The learned potential PET-MAD ranked its faces and endings, and with D3 chose the arrangement, and but for magnetic metals and some other magnets set the film's thinning and inner displacements and each slab's far face, which DFT holds as they are. r²SCAN+rVV10 in our DFT code (PAW, 480 eV, dipole correction) relaxed up to 6 Å on each side of the interface, and the same atoms of each slab alone, for up to three pairs of endings. The values are those of the pair with the highest work of separation less the cost of its two cuts, which is the potential's less what the bare slabs gain in DFT. That pair's bare film is then compared, by its shape, with a table, made once beforehand, of the substrates that this library's calculations relaxed for the same cut of its face. Here the most like of them lies clearly above the lowest in a cell that tiles this one, of those with no more paired anions. So the film is also started from that lowest slab, strained to fit, and relaxed and run in the same way as the search's. It ends 0.70 J/m² lower, so the work of separation, the film's bare levels and the dipole are that film's. The field that carries the film's band edges to the interface in the joined cell is still fitted with the search's own film. Band edges are those of the unstrained bulk crystals in HSE06, plus any spin–orbit shift, lined up by the atoms' potentials in each slab's middle, and followed to the interface along any field there. The spin–orbit shifts of Zn₂SnO₄ are from r²SCAN in VASP.", "check_against_measurements": {"summary": "The valence offsets were compared with published measurements on 103 pairs, whatever face was measured, and the conduction offsets on 40, many of them derived from measured gaps. They were 0.91 and 0.93 eV off (root mean square). Half of the valence offsets were within 0.38 eV, but 19 missed by over 1 eV, and the worst by 3.9 eV. Sorted afterwards, those with a face that is said to be made neutral by a partly filled plane, or with a warning of a field, did no better than predicting no change, and those with a gap of over 6 eV were about 1.2 eV off. The work and the dipole are unchecked. About a fifth of the library was added after this comparison: most of its magnets, ordered alloys and semimetals, every crystal of over 24 atoms, and those with Pr, Nd or a noble gas.", "properties": {"valence offset": {"bar": "missed, with a mean error in a change of 0.92 eV, against a bar of 0.35 and 1.76 for predicting no change", "least_change_taken_as_resolved": "0.95 eV"}, "conduction offset": {"bar": "missed, with a mean error in a change of 0.70 eV, against a bar of 0.35 and 1.42 for predicting no change", "least_change_taken_as_resolved": "0.95 eV"}}}, "known_limit": "Our DFT code often warns that a k-mesh, which is shifted off Γ, lacks the crystal's symmetry. For 107 bulk crystals with that warning, the HSE06 gaps were within 0.1 eV of VASP's. Its effect on the slabs is untested.", "warnings": ["Zn₂SnO₄ is a small ordered cell, which stands for a crystal whose mixed atoms are usually disordered. Its gap and band edges may differ from a random one's by a few tenths of an eV.", "Nothing tests how far the two crystals would react in time, or whether this interface could be grown. Other faces, endings or oxygen contents can give very different values."], "caution": "Some of these results are doubtful; see the notes after them.", "substrate": {"formula": "Zn2SnO4", "space_group": "Imma", "lattice_lengths_A": [5.984, 6.236, 8.66], "face": "(010)", "cells_in_the_ending": 1, "outer_planes_before_relaxing": "Sn₂O₄, Zn₄O₄ at 1.7 Å", "on_the_relaxed_bare_face": "each element's outermost atom lies at a depth of 0.0 Å for O, 0.2 Å for Sn and 1.5 Å for Zn", "hse06_gap_eV": 2.82, "r2scan_rvv10_gap_without_spin_orbit_coupling_eV": 1.53, "spin_orbit_coupling_included": true, "bare_ionisation_energy_eV": 7.07, "bare_electron_affinity_eV": 4.25}, "film": {"formula": "SiO2", "space_group": "I-42d", "lattice_lengths_A": [4.886, 4.886, 7.298], "face": "(100)", "cells_in_the_ending": 1, "outer_planes_before_relaxing": "O, O at 0.7 Å, Si₂ at 1.2 Å, O at 1.7 Å (the cut goes through a plane of O₂, and leaves it partly filled, with O)", "on_the_relaxed_bare_face": "each element's outermost atom lies at a depth of 0.0 Å for O and 1.2 Å for Si", "note": "The lattice lengths are the unstrained crystal's, and the bare levels the strained film's.", "hse06_gap_eV": 7.83, "r2scan_rvv10_gap_without_spin_orbit_coupling_eV": 6.53, "spin_orbit_coupling_included": false, "bare_ionisation_energy_eV": 9.75, "bare_electron_affinity_eV": 1.93}, "fit": "3 cells of SiO₂(100) on 2 of Zn₂SnO₄(010), with [011] along [001], in 103.6 Å² and 368 atoms; the film is strained by +1.0% and −4.1% in the plane and +1.1% along its normal", "values": {"valence_offset_eV": -1.06, "conduction_offset_eV": 3.95, "work_of_separation_J_per_m2": 1.88, "shortest_distance_across_A": 1.61, "interface_dipole_eV": 1.62, "alignment": "straddling (type I), with the lower conduction edge in Zn₂SnO₄ and the higher valence edge in Zn₂SnO₄"}, "standard_errors": {"valence_offset_eV": 0.06, "conduction_offset_eV": 0.06, "interface_dipole_eV": 0.06}, "definitions": {"valence_offset_eV": "The film's valence edge less the substrate's.", "conduction_offset_eV": "The film's conduction edge less the substrate's.", "work_of_separation_J_per_m2": "The energy to part the interface into two relaxed slabs, with the film still strained.", "shortest_distance_across_A": "The shortest distance between an atom of the substrate and one of the film.", "interface_dipole_eV": "How far joining raises the film's levels against the substrate's, from where a common vacuum level puts them.", "standard_errors": "Rough allowances for tied endings, a field in a slab, charge in r²SCAN's bands or a semimetal's gap on the k-mesh. They aren't statistical, and leave out the method's own error."}, "search": ["the learned potential PET-MAD, with D3's dispersion, relaxed 32 placings of 2 pairs of endings, and has a work of separation of 2.50 J/m² for this one, against its own bare slabs", "Zn₂SnO₄ ends, before relaxing and in one cell of its face, in Sn₂O₄, Zn₄O₄ at 1.7 Å", "SiO₂ ends, before relaxing and in one cell of its face, in O, O at 0.7 Å, Si₂ at 1.2 Å, O at 1.7 Å (the cut goes through a plane of O₂, and leaves it partly filled, with O)", "Zn₂SnO₄'s indices are on its ordered cell's axes, and its (010) is the (110) face of its parent spinel"], "other_endings": ["with Zn₂SnO₄ ending in Zn₄O₄, Sn₂O₄ at 1.6 Å, the search's own cells rank 1.11 J/m² behind in the same DFT, and that pair was taken no further"], "bonding": "shortest distance across 1.61 Å (Si–O, the film's atom first); contacts within 1.17 times their covalent radii and 0.7 Å of both atoms' shortest: Si–O 2.9 per nm² at 1.61–1.64 Å, O–Sn 2.9 per nm² at 1.93–1.98 Å", "structure": {"cell_A": [[0.0, 8.66, 0.0], [-11.969, 0.0, 0.0], [0.0, 0.0, 57.6]], "symbols": "Zn Zn Zn Zn O O O O O O Sn Sn O O Zn Zn Zn Zn O O O O O O Sn Sn O O Zn Zn Zn Zn O O O O O O Sn Sn O O Zn Zn Zn Zn O O O O O O Sn Sn O O Zn Zn Zn Zn O O O O O O Sn Sn O O Zn Zn Zn Zn O O O O O O Sn Sn O O Zn Zn Zn Zn O O O O O O Sn Sn O O Zn Zn Zn Zn O O O O O O Sn Sn O O Zn Zn Zn Zn O O O O O O Sn Sn O O Zn Zn Zn Zn O O O O O O Sn Sn O O Zn Zn Zn Zn O O O O O O Sn Sn O O Zn Zn Zn Zn O O O O O O Sn Sn O O Zn Zn Zn Zn O O O O O O Sn Sn O O Zn Zn Zn Zn O O O O O O Sn Sn O O Zn Zn Zn Zn O O O O O O Sn Sn O O Zn Zn Zn Zn O O O O O O Sn Sn O O O O Si Si O O O O Si Si O O O O Si Si O O O O Si Si O O O O Si Si O O O O Si Si O O O O Si Si O O O O Si Si O O O O Si Si O O O O Si Si O O O O Si Si O O O O Si Si O O O O Si Si O O O O Si Si O O O O Si Si O O O O Si Si O O O O Si Si O O O O Si Si O O O O Si Si O O O O Si Si O O O O Si Si O O O O Si Si O O O O Si Si O O O O Si Si O O", "substrate_atoms": 224, "positions_from_the_learned_potential_A": [[-4.49, 6.5, 6.85], [-1.5, 6.49, 6.85], [-5.98, 3.57, 7.05], [-2.99, 0.75, 7.05], [-4.53, 8.42, 6.61], [-4.45, 4.57, 6.62], [-1.46, 8.42, 6.62], [-1.54, 4.57, 6.61], [-2.99, 6.36, 8.16], [-5.98, 6.63, 8.17], [-2.99, 4.29, 8.01], [-5.98, 0.03, 8.01], [-2.99, 2.26, 8.19], [-5.99, 2.07, 8.19], [-1.5, 2.16, 9.71], [-4.49, 2.16, 9.71], [-2.99, 7.51, 9.74], [-5.98, 5.48, 9.74], [-1.6, 4.27, 9.65], [-1.39, 0.06, 9.65], [-4.38, 4.27, 9.65], [-4.59, 0.06, 9.65], [-5.99, 2.04, 11.13], [-2.99, 2.29, 11.13], [-5.98, 0.0, 11.21], [-2.99, 4.33, 11.21], [-5.98, 6.62, 11.32], [-2.99, 6.37, 11.32], [-4.49, 6.49, 12.77], [-1.5, 6.49, 12.77], [-5.98, 3.11, 12.77], [-2.99, 1.22, 12.77], [-4.59, 8.65, 12.77], [-4.39, 4.34, 12.77], [-1.4, 8.65, 12.77], [-1.59, 4.34, 12.77], [-2.99, 6.37, 14.22], [0.0, 6.62, 14.22], [-2.99, 4.33, 14.33], [-0.0, 0.0, 14.33], [-2.99, 2.29, 14.44], [0.0, 2.04, 14.44], [-1.5, 2.16, 15.89], [-4.49, 2.16, 15.89], [-2.99, 7.44, 15.89], [-5.98, 5.55, 15.89], [-1.59, 4.32, 15.89], [-1.4, 0.01, 15.89], [-4.39, 4.32, 15.89], [-4.59, 0.01, 15.89], [-5.98, 2.04, 17.34], [-2.99, 2.29, 17.34], [-5.98, 0.0, 17.45], [-2.99, 4.33, 17.45], [0.0, 6.62, 17.55], [-2.99, 6.37, 17.55], [-4.49, 6.49, 19.01], [-1.5, 6.49, 19.01], [0.0, 3.11, 19.01], [-2.99, 1.22, 19.01], [-4.59, 8.65, 19.01], [-4.39, 4.34, 19.01], [-1.4, 8.65, 19.01], [-1.59, 4.34, 19.01], [-2.99, 6.37, 20.46], [0.0, 6.62, 20.46], [-2.99, 4.33, 20.57], [-5.98, 0.0, 20.57], [-2.99, 2.29, 20.67], [-5.98, 2.04, 20.67], [-1.5, 2.16, 22.13], [-4.49, 2.16, 22.13], [-2.99, 7.44, 22.13], [-5.98, 5.55, 22.13], [-1.59, 4.32, 22.13], [-1.4, 0.01, 22.13], [-4.39, 4.32, 22.13], [-4.59, 0.01, 22.13], [-5.98, 2.04, 23.58], [-2.99, 2.29, 23.58], [-5.98, 0.0, 23.68], [-2.99, 4.33, 23.68], [-5.98, 6.62, 23.79], [-2.99, 6.37, 23.79], [-4.51, 6.51, 25.24], [-1.51, 6.5, 25.22], [-6.02, 3.08, 25.24], [-3.04, 1.22, 25.22], [-4.59, 8.66, 25.25], [-4.4, 4.32, 25.24], [-1.41, 0.02, 25.27], [-1.6, 4.32, 25.27], [-2.99, 6.34, 26.69], [-0.05, 6.67, 26.69], [-3.04, 4.28, 26.78], [-6.01, 0.02, 26.86], [-3.05, 2.25, 26.93], [-6.05, 2.05, 26.88], [-1.47, 2.21, 28.18], [-4.71, 2.25, 28.32], [-2.81, 7.77, 28.07], [-5.99, 5.58, 28.32], [-1.71, 4.12, 28.44], [-1.22, 0.28, 28.46], [-4.38, 4.29, 28.37], [-4.46, 0.09, 28.27], [-5.86, 1.78, 29.82], [-3.13, 4.27, 31.3], [-5.54, 8.46, 30.14], [-3.16, 5.35, 29.72], [-10.14, 6.41, 29.48], [-1.64, 6.6, 29.3], [-10.47, 6.5, 6.85], [-7.48, 6.49, 6.85], [-11.97, 3.57, 7.05], [-8.98, 0.75, 7.05], [-10.52, 8.42, 6.61], [-10.43, 4.57, 6.62], [-7.44, 8.42, 6.62], [-7.52, 4.57, 6.61], [-8.98, 6.36, 8.16], [-11.97, 6.63, 8.17], [-8.97, 4.29, 8.01], [-11.97, 0.03, 8.01], [-8.98, 2.26, 8.19], [-0.0, 2.07, 8.19], [-7.48, 2.16, 9.71], [-10.47, 2.16, 9.71], [-8.98, 7.51, 9.74], [-11.97, 5.48, 9.74], [-7.58, 4.27, 9.65], [-7.38, 0.06, 9.65], [-10.37, 4.27, 9.65], [-10.58, 0.06, 9.65], [-0.0, 2.04, 11.13], [-8.98, 2.29, 11.13], [0.0, 0.0, 11.21], [-8.98, 4.33, 11.21], [-11.97, 6.62, 11.32], [-8.98, 6.37, 11.32], [-10.47, 6.49, 12.77], [-7.48, 6.49, 12.77], [0.0, 3.11, 12.77], [-8.98, 1.22, 12.77], [-10.57, 8.65, 12.77], [-10.38, 4.34, 12.77], [-7.38, 8.65, 12.77], [-7.58, 4.34, 12.77], [-8.98, 6.37, 14.22], [-5.98, 6.62, 14.22], [-8.98, 4.33, 14.33], [-5.98, 0.0, 14.33], [-8.98, 2.29, 14.44], [-5.98, 2.04, 14.44], [-7.48, 2.16, 15.89], [-10.47, 2.16, 15.89], [-8.98, 7.44, 15.89], [-11.97, 5.55, 15.89], [-7.58, 4.32, 15.89], [-7.38, 0.01, 15.89], [-10.38, 4.32, 15.89], [-10.57, 0.01, 15.89], [0.0, 2.04, 17.34], [-8.98, 2.29, 17.34], [0.0, 0.0, 17.45], [-8.98, 4.33, 17.45], [-5.98, 6.62, 17.55], [-8.98, 6.37, 17.55], [-10.47, 6.49, 19.01], [-7.48, 6.49, 19.01], [-5.98, 3.11, 19.01], [-8.98, 1.22, 19.01], [-10.57, 8.65, 19.01], [-10.38, 4.34, 19.01], [-7.38, 8.65, 19.01], [-7.58, 4.34, 19.01], [-8.98, 6.37, 20.46], [-5.98, 6.62, 20.46], [-8.98, 4.33, 20.57], [0.0, 0.0, 20.57], [-8.98, 2.29, 20.67], [-11.97, 2.04, 20.67], [-7.48, 2.16, 22.13], [-10.47, 2.16, 22.13], [-8.98, 7.44, 22.13], [0.0, 5.55, 22.13], [-7.58, 4.32, 22.13], [-7.38, 0.01, 22.13], [-10.38, 4.32, 22.13], [-10.57, 0.01, 22.13], [-11.97, 2.04, 23.58], [-8.98, 2.29, 23.58], [0.0, 0.0, 23.68], [-8.98, 4.33, 23.68], [-11.97, 6.62, 23.79], [-8.98, 6.37, 23.79], [-10.47, 6.49, 25.23], [-7.49, 6.51, 25.24], [-11.93, 3.13, 25.2], [-8.92, 1.24, 25.24], [-10.55, 0.01, 25.24], [-10.37, 4.34, 25.23], [-7.37, 8.65, 25.24], [-7.57, 4.35, 25.24], [-9.01, 6.35, 26.62], [-5.98, 6.63, 26.67], [-8.95, 4.3, 26.81], [-11.92, 0.05, 26.78], [-8.9, 2.27, 26.89], [-11.91, 2.1, 26.88], [-7.59, 1.85, 28.98], [-10.36, 2.09, 28.27], [-8.95, 7.44, 28.26], [-0.16, 5.38, 28.14], [-7.74, 4.71, 28.47], [-7.3, 8.49, 28.47], [-10.56, 4.2, 28.18], [-10.59, 0.04, 28.35], [-11.47, 0.9, 30.95], [-9.17, 2.56, 29.73], [-11.79, 7.87, 29.89], [-9.27, 4.57, 29.83], [-4.88, 6.51, 29.71], [-7.14, 8.04, 31.25], [-7.27, 7.14, 50.99], [-3.58, 6.98, 50.39], [-3.18, 5.37, 49.97], [-4.13, 8.07, 49.42], [-5.6, 8.57, 49.37], [-3.15, 0.23, 48.5], [-4.0, 5.33, 48.52], [-3.68, 2.76, 47.84], [-3.15, 1.35, 47.29], [-4.11, 4.24, 47.33], [-1.63, 1.38, 46.77], [-7.14, 7.49, 46.08], [-4.09, 0.85, 46.09], [-3.63, 7.06, 45.35], [-7.12, 8.51, 44.83], [-4.11, 8.51, 44.83], [-5.62, 8.51, 44.25], [-3.15, 0.28, 43.61], [-4.09, 5.19, 43.61], [-3.63, 2.73, 42.88], [-3.13, 1.29, 42.36], [-4.11, 4.18, 42.36], [-1.63, 1.3, 41.78], [-7.14, 7.5, 41.14], [-4.09, 0.86, 41.14], [-3.63, 7.06, 40.41], [-7.12, 8.51, 39.89], [-4.11, 8.51, 39.89], [-5.62, 8.51, 39.31], [-3.15, 0.28, 38.67], [-4.09, 5.19, 38.67], [-3.63, 2.73, 37.94], [-3.13, 1.29, 37.42], [-4.11, 4.18, 37.42], [-1.63, 1.31, 36.85], [-7.17, 7.64, 36.23], [-4.09, 0.72, 36.27], [-3.74, 6.88, 35.38], [-7.05, 0.05, 35.01], [-4.11, 8.39, 34.99], [-5.59, 8.52, 34.37], [-3.08, 0.21, 33.85], [-4.04, 4.78, 33.75], [-4.12, 2.34, 32.7], [-3.28, 0.97, 32.43], [-4.27, 3.92, 32.4], [-1.76, 1.26, 31.98], [-3.98, 0.02, 31.33], [-11.26, 1.37, 50.99], [-7.57, 1.2, 50.39], [-7.17, 8.26, 49.97], [-8.12, 2.29, 49.42], [-9.59, 2.8, 49.37], [-7.14, 3.11, 48.5], [-7.99, 8.21, 48.52], [-7.67, 5.65, 47.84], [-7.14, 4.24, 47.29], [-8.09, 7.13, 47.33], [-5.62, 4.27, 46.77], [-11.13, 1.72, 46.08], [-8.08, 3.74, 46.09], [-7.62, 1.29, 45.35], [-11.11, 2.74, 44.83], [-8.1, 2.73, 44.83], [-9.61, 2.74, 44.25], [-7.14, 3.17, 43.61], [-8.08, 8.07, 43.61], [-7.62, 5.62, 42.88], [-7.12, 4.18, 42.36], [-8.1, 7.06, 42.36], [-5.62, 4.18, 41.78], [-11.13, 1.72, 41.14], [-8.08, 3.74, 41.14], [-7.62, 1.29, 40.41], [-11.11, 2.74, 39.89], [-8.1, 2.73, 39.89], [-9.61, 2.74, 39.31], [-7.14, 3.17, 38.67], [-8.08, 8.07, 38.67], [-7.62, 5.62, 37.94], [-7.12, 4.18, 37.42], [-8.1, 7.06, 37.42], [-5.62, 4.19, 36.83], [-11.19, 1.64, 36.11], [-8.16, 3.84, 36.25], [-7.32, 1.56, 35.51], [-11.09, 2.64, 34.83], [-8.06, 2.89, 34.95], [-9.54, 2.66, 34.39], [-7.2, 3.58, 33.77], [-8.08, 8.5, 33.79], [-7.22, 6.16, 33.11], [-7.16, 4.65, 32.55], [-7.96, 7.49, 32.52], [-5.73, 4.34, 31.82], [-8.42, 4.52, 31.58], [-3.28, 4.25, 50.99], [-11.55, 4.09, 50.39], [-11.16, 2.49, 49.97], [-0.14, 5.18, 49.42], [-1.61, 5.68, 49.37], [-11.13, 6.0, 48.5], [-0.01, 2.44, 48.52], [-11.66, 8.53, 47.84], [-11.13, 7.12, 47.29], [-0.12, 1.36, 47.33], [-9.61, 7.16, 46.77], [-3.15, 4.61, 46.08], [-0.1, 6.63, 46.09], [-11.61, 4.18, 45.35], [-3.13, 5.62, 44.83], [-0.12, 5.62, 44.83], [-1.63, 5.63, 44.25], [-11.13, 6.05, 43.61], [-0.1, 2.3, 43.61], [-11.61, 8.51, 42.88], [-11.11, 7.07, 42.36], [-0.12, 1.29, 42.36], [-9.61, 7.07, 41.78], [-3.15, 4.61, 41.14], [-0.1, 6.63, 41.14], [-11.61, 4.18, 40.41], [-3.13, 5.62, 39.89], [-0.12, 5.62, 39.89], [-1.63, 5.63, 39.31], [-11.13, 6.05, 38.67], [-0.1, 2.3, 38.67], [-11.61, 8.51, 37.94], [-11.11, 7.07, 37.42], [-0.12, 1.29, 37.42], [-9.61, 7.06, 36.84], [-3.1, 4.55, 36.23], [-0.11, 6.52, 36.25], [-11.67, 4.04, 35.4], [-3.13, 5.46, 34.89], [-0.13, 5.53, 34.97], [-1.61, 5.59, 34.34], [-11.02, 5.98, 33.85], [-11.86, 2.33, 33.43], [-11.68, 8.46, 33.31], [-11.03, 7.1, 32.7], [-0.21, 1.09, 32.42], [-9.52, 7.25, 32.12], [-0.02, 6.68, 31.46]], "relaxed_positions_A": [[-4.49, 6.5, 6.85], [-1.5, 6.49, 6.85], [-5.98, 3.57, 7.05], [-2.99, 0.75, 7.05], [-4.53, 8.42, 6.61], [-4.45, 4.57, 6.62], [-1.46, 8.42, 6.62], [-1.54, 4.57, 6.61], [-2.99, 6.36, 8.16], [-5.98, 6.63, 8.17], [-2.99, 4.29, 8.01], [-5.98, 0.03, 8.01], [-2.99, 2.26, 8.19], [-5.99, 2.07, 8.19], [-1.5, 2.16, 9.71], [-4.49, 2.16, 9.71], [-2.99, 7.51, 9.74], [-5.98, 5.48, 9.74], [-1.6, 4.27, 9.65], [-1.39, 0.06, 9.65], [-4.38, 4.27, 9.65], [-4.59, 0.06, 9.65], [-5.99, 2.04, 11.13], [-2.99, 2.29, 11.13], [-5.98, 0.0, 11.21], [-2.99, 4.33, 11.21], [-5.98, 6.62, 11.32], [-2.99, 6.37, 11.32], [-4.49, 6.49, 12.77], [-1.5, 6.49, 12.77], [-5.98, 3.11, 12.77], [-2.99, 1.22, 12.77], [-4.59, 8.65, 12.77], [-4.39, 4.34, 12.77], [-1.4, 8.65, 12.77], [-1.59, 4.34, 12.77], [-2.99, 6.37, 14.22], [0.0, 6.62, 14.22], [-2.99, 4.33, 14.33], [0.0, 0.0, 14.33], [-2.99, 2.29, 14.44], [0.0, 2.04, 14.44], [-1.5, 2.16, 15.89], [-4.49, 2.16, 15.89], [-2.99, 7.44, 15.89], [-5.98, 5.55, 15.89], [-1.59, 4.32, 15.89], [-1.4, 0.01, 15.89], [-4.39, 4.32, 15.89], [-4.59, 0.01, 15.89], [-5.98, 2.04, 17.34], [-2.99, 2.29, 17.34], [-5.98, 0.0, 17.45], [-2.99, 4.33, 17.45], [0.0, 6.62, 17.55], [-2.99, 6.37, 17.55], [-4.49, 6.49, 19.01], [-1.5, 6.49, 19.01], [0.0, 3.11, 19.01], [-2.99, 1.22, 19.01], [-4.59, 8.65, 19.01], [-4.39, 4.34, 19.01], [-1.4, 8.65, 19.01], [-1.59, 4.34, 19.01], [-2.99, 6.37, 20.46], [0.0, 6.62, 20.46], [-2.99, 4.33, 20.57], [-5.98, 0.0, 20.57], [-2.99, 2.29, 20.67], [-5.98, 2.04, 20.67], [-1.5, 2.16, 22.13], [-4.49, 2.16, 22.13], [-2.99, 7.44, 22.13], [-5.98, 5.55, 22.13], [-1.59, 4.32, 22.13], [-1.4, 0.01, 22.13], [-4.39, 4.32, 22.13], [-4.59, 0.01, 22.13], [-5.98, 2.04, 23.58], [-2.99, 2.29, 23.58], [-5.98, 0.0, 23.68], [-2.99, 4.33, 23.68], [-5.98, 6.62, 23.79], [-2.99, 6.37, 23.79], [-4.51, 6.51, 25.26], [-1.52, 6.5, 25.23], [-6.02, 3.09, 25.23], [-3.05, 1.2, 25.22], [-4.61, 8.64, 25.25], [-4.4, 4.33, 25.23], [-1.41, 0.01, 25.27], [-1.6, 4.32, 25.27], [-3.0, 6.32, 26.71], [-0.06, 6.67, 26.69], [-3.04, 4.26, 26.78], [-6.04, 0.05, 26.88], [-3.05, 2.24, 26.94], [-6.01, 2.06, 26.86], [-1.48, 2.2, 28.18], [-4.75, 2.26, 28.35], [-2.81, 7.77, 28.07], [-5.99, 5.57, 28.32], [-1.72, 4.14, 28.45], [-1.23, 0.28, 28.46], [-4.38, 4.28, 28.37], [-4.47, 0.09, 28.28], [-5.83, 1.73, 29.9], [-3.08, 4.3, 31.32], [-5.48, 8.41, 30.15], [-3.15, 5.34, 29.71], [-10.16, 6.42, 29.49], [-1.65, 6.61, 29.31], [-10.47, 6.5, 6.85], [-7.48, 6.49, 6.85], [-11.97, 3.57, 7.05], [-8.98, 0.75, 7.05], [-10.52, 8.42, 6.61], [-10.43, 4.57, 6.62], [-7.44, 8.42, 6.62], [-7.52, 4.57, 6.61], [-8.98, 6.36, 8.16], [-11.97, 6.63, 8.17], [-8.97, 4.29, 8.01], [-11.97, 0.03, 8.01], [-8.98, 2.26, 8.19], [-0.0, 2.07, 8.19], [-7.48, 2.16, 9.71], [-10.47, 2.16, 9.71], [-8.98, 7.51, 9.74], [-11.97, 5.48, 9.74], [-7.58, 4.27, 9.65], [-7.38, 0.06, 9.65], [-10.37, 4.27, 9.65], [-10.58, 0.06, 9.65], [-0.0, 2.04, 11.13], [-8.98, 2.29, 11.13], [0.0, 0.0, 11.21], [-8.98, 4.33, 11.21], [-11.97, 6.62, 11.32], [-8.98, 6.37, 11.32], [-10.47, 6.49, 12.77], [-7.48, 6.49, 12.77], [0.0, 3.11, 12.77], [-8.98, 1.22, 12.77], [-10.57, 8.65, 12.77], [-10.38, 4.34, 12.77], [-7.38, 8.65, 12.77], [-7.58, 4.34, 12.77], [-8.98, 6.37, 14.22], [-5.98, 6.62, 14.22], [-8.98, 4.33, 14.33], [-5.98, 0.0, 14.33], [-8.98, 2.29, 14.44], [-5.98, 2.04, 14.44], [-7.48, 2.16, 15.89], [-10.47, 2.16, 15.89], [-8.98, 7.44, 15.89], [-11.97, 5.55, 15.89], [-7.58, 4.32, 15.89], [-7.38, 0.01, 15.89], [-10.38, 4.32, 15.89], [-10.57, 0.01, 15.89], [0.0, 2.04, 17.34], [-8.98, 2.29, 17.34], [0.0, 0.0, 17.45], [-8.98, 4.33, 17.45], [-5.98, 6.62, 17.55], [-8.98, 6.37, 17.55], [-10.47, 6.49, 19.01], [-7.48, 6.49, 19.01], [-5.98, 3.11, 19.01], [-8.98, 1.22, 19.01], [-10.57, 8.65, 19.01], [-10.38, 4.34, 19.01], [-7.38, 8.65, 19.01], [-7.58, 4.34, 19.01], [-8.98, 6.37, 20.46], [-5.98, 6.62, 20.46], [-8.98, 4.33, 20.57], [0.0, 0.0, 20.57], [-8.98, 2.29, 20.67], [-11.97, 2.04, 20.67], [-7.48, 2.16, 22.13], [-10.47, 2.16, 22.13], [-8.98, 7.44, 22.13], [0.0, 5.55, 22.13], [-7.58, 4.32, 22.13], [-7.38, 0.01, 22.13], [-10.38, 4.32, 22.13], [-10.57, 0.01, 22.13], [-11.97, 2.04, 23.58], [-8.98, 2.29, 23.58], [0.0, 0.0, 23.68], [-8.98, 4.33, 23.68], [-11.97, 6.62, 23.79], [-8.98, 6.37, 23.79], [-10.48, 6.48, 25.23], [-7.48, 6.51, 25.24], [-11.93, 3.14, 25.2], [-8.94, 1.23, 25.23], [-10.57, 0.0, 25.23], [-10.37, 4.35, 25.22], [-7.38, 8.65, 25.24], [-7.57, 4.35, 25.23], [-9.01, 6.34, 26.61], [-5.99, 6.66, 26.69], [-8.93, 4.28, 26.8], [-11.93, 0.05, 26.78], [-8.94, 2.28, 26.85], [-11.93, 2.09, 26.88], [-7.64, 1.72, 29.34], [-10.34, 2.07, 28.25], [-8.96, 7.43, 28.24], [-0.15, 5.37, 28.13], [-7.75, 4.72, 28.48], [-7.32, 8.5, 28.49], [-10.55, 4.19, 28.19], [-10.58, 0.03, 28.34], [-11.44, 0.9, 30.94], [-9.24, 2.55, 29.78], [-11.78, 7.87, 29.88], [-9.28, 4.58, 29.83], [-4.87, 6.48, 29.72], [-7.13, 8.04, 31.23], [-7.26, 7.15, 50.97], [-3.57, 6.99, 50.37], [-3.17, 5.39, 49.96], [-4.12, 8.08, 49.4], [-5.59, 8.58, 49.35], [-3.14, 0.24, 48.49], [-3.99, 5.34, 48.5], [-3.67, 2.77, 47.82], [-3.14, 1.36, 47.27], [-4.1, 4.25, 47.31], [-1.62, 1.4, 46.75], [-7.13, 7.5, 46.06], [-4.08, 0.87, 46.07], [-3.62, 7.08, 45.33], [-7.11, 8.52, 44.81], [-4.1, 8.52, 44.81], [-5.61, 8.52, 44.23], [-3.14, 0.29, 43.59], [-4.08, 5.2, 43.59], [-3.62, 2.75, 42.86], [-3.12, 1.31, 42.34], [-4.1, 4.19, 42.34], [-1.62, 1.31, 41.76], [-7.13, 7.51, 41.12], [-4.08, 0.87, 41.12], [-3.62, 7.08, 40.39], [-7.11, 8.52, 39.87], [-4.1, 8.52, 39.87], [-5.61, 8.52, 39.29], [-3.14, 0.29, 38.65], [-4.08, 5.2, 38.65], [-3.62, 2.75, 37.92], [-3.12, 1.31, 37.4], [-4.1, 4.19, 37.4], [-1.62, 1.32, 36.82], [-7.16, 7.64, 36.2], [-4.09, 0.73, 36.26], [-3.76, 6.88, 35.35], [-7.05, 0.04, 34.99], [-4.1, 8.41, 34.97], [-5.58, 8.53, 34.35], [-3.05, 0.23, 33.86], [-4.03, 4.76, 33.76], [-4.09, 2.33, 32.65], [-3.25, 0.95, 32.43], [-4.24, 3.91, 32.4], [-1.73, 1.24, 31.96], [-3.94, -0.03, 31.36], [-11.25, 1.38, 50.97], [-7.56, 1.22, 50.37], [-7.16, 8.27, 49.96], [-8.11, 2.31, 49.4], [-9.58, 2.81, 49.35], [-7.13, 3.13, 48.49], [-7.98, 8.23, 48.5], [-7.66, 5.66, 47.82], [-7.13, 4.25, 47.27], [-8.08, 7.14, 47.31], [-5.61, 4.28, 46.75], [-11.12, 1.73, 46.06], [-8.07, 3.75, 46.07], [-7.61, 1.3, 45.33], [-11.1, 2.75, 44.81], [-8.09, 2.74, 44.81], [-9.6, 2.75, 44.23], [-7.13, 3.18, 43.59], [-8.07, 8.09, 43.59], [-7.61, 5.63, 42.86], [-7.11, 4.19, 42.34], [-8.09, 7.07, 42.34], [-5.61, 4.2, 41.76], [-11.12, 1.74, 41.12], [-8.07, 3.76, 41.12], [-7.61, 1.3, 40.39], [-11.1, 2.75, 39.87], [-8.09, 2.74, 39.87], [-9.6, 2.75, 39.29], [-7.13, 3.18, 38.65], [-8.07, 8.09, 38.65], [-7.61, 5.63, 37.92], [-7.11, 4.19, 37.4], [-8.09, 7.07, 37.4], [-5.61, 4.19, 36.81], [-11.18, 1.65, 36.09], [-8.15, 3.85, 36.22], [-7.33, 1.55, 35.49], [-11.09, 2.66, 34.82], [-8.05, 2.89, 34.93], [-9.54, 2.68, 34.38], [-7.19, 3.56, 33.75], [-8.07, 8.48, 33.77], [-7.2, 6.15, 33.1], [-7.13, 4.63, 32.54], [-7.94, 7.47, 32.51], [-5.7, 4.32, 31.81], [-8.37, 4.51, 31.54], [-3.27, 4.26, 50.97], [-11.54, 4.1, 50.37], [-11.15, 2.5, 49.96], [-0.13, 5.19, 49.4], [-1.6, 5.7, 49.35], [-11.12, 6.01, 48.49], [0.0, 2.45, 48.5], [-11.65, 8.54, 47.82], [-11.12, 7.14, 47.27], [-0.11, 1.37, 47.31], [-9.6, 7.17, 46.75], [-3.14, 4.62, 46.06], [-0.09, 6.64, 46.07], [-11.6, 4.19, 45.33], [-3.12, 5.64, 44.81], [-0.11, 5.63, 44.81], [-1.62, 5.64, 44.23], [-11.12, 6.07, 43.59], [-0.09, 2.31, 43.59], [-11.6, 8.52, 42.86], [-11.1, 7.08, 42.34], [-0.11, 1.3, 42.34], [-9.6, 7.08, 41.76], [-3.14, 4.62, 41.12], [-0.09, 6.64, 41.12], [-11.6, 4.19, 40.39], [-3.12, 5.64, 39.87], [-0.11, 5.63, 39.87], [-1.62, 5.64, 39.29], [-11.12, 6.07, 38.65], [-0.09, 2.31, 38.65], [-11.6, 8.52, 37.92], [-11.1, 7.08, 37.4], [-0.11, 1.3, 37.4], [-9.6, 7.08, 36.81], [-3.08, 4.57, 36.22], [-0.11, 6.54, 36.23], [-11.68, 4.05, 35.39], [-3.12, 5.47, 34.89], [-0.13, 5.54, 34.96], [-1.61, 5.61, 34.33], [-11.02, 5.98, 33.85], [-11.86, 2.33, 33.42], [-11.65, 8.47, 33.31], [-11.01, 7.1, 32.7], [-0.18, 1.09, 32.41], [-9.5, 7.24, 32.11], [-0.02, 6.7, 31.46]], "largest_force_eV_per_A": 0.04}, "notes_on_the_results": {"warnings": ["The slab of SiO₂ carries a field, by which its levels are put 0.42 eV higher at the interface than in its middle. The values are less sure for that.", "Alone, the slab of SiO₂ has states deep in its gap, as a face that isn't fully reconstructed does. Its bare levels, the dipole and the work may therefore be far from a real surface's, and so may the line-up where the crystals hardly bond.", "The joined cell has rearranged, moving an atom of O in Zn₂SnO₄ by 2.8 Å, and another search could end elsewhere.", "The crystals have begun to react or mix, and the values include that. These atoms have lost at least half of their shortest bonds to their own crystal, and are bonded to the other: 3 O of Zn₂SnO₄ (from Zn to Si).", "Alone, the slab of SiO₂ has rearranged, moving an atom of O by 2.1 Å. Its bare levels are that slab's, and the work is measured against it.", "The joined cell is the search's own, and wasn't started again from the lower bare film, so it may not be the lowest. A lower one would have a higher work, and could have another line-up and dipole.", "The comparison with measurements had each search's own bare slabs and joined cell, so it doesn't test a work that is found this way."]}, "run_times": ["structure search with the learned potential PET-MAD and D3 (368 atoms): 2,056 s on 16 vCPUs (AMD EPYC).", "r²SCAN+rVV10 potentials and edges of a bulk crystal in our DFT code, 2 runs (6 to 14 atoms): 6 to 10 s each on 16 vCPUs (AMD EPYC).", "HSE06 band edges of a bulk crystal in our DFT code, 2 runs (6 to 14 atoms): 8 to 15 s each on 16 vCPUs (AMD EPYC).", "r²SCAN+rVV10 relaxation of a slab in our DFT code, 5 runs (144 to 368 atoms): 150 to 1,361 s each on 16 vCPUs (AMD EPYC, Intel Xeon).", "r²SCAN+rVV10 single point of a slab in our DFT code, 2 runs (368 atoms): 284 to 427 s each on 60 vCPUs (Intel Xeon).", "r²SCAN+rVV10 single point of a slab in our DFT code, 3 runs (144 to 224 atoms): 99 to 445 s each on 16 vCPUs (Intel Xeon).", "r²SCAN+rVV10 relaxation of the film that starts from the table's slab in our DFT code (144 atoms): 164 s on 16 vCPUs (Intel Xeon).", "r²SCAN+rVV10 single point of the film that starts from the table's slab in our DFT code (144 atoms): 198 s on 16 vCPUs (Intel Xeon).", "HSE06 band edges of Zn₂SnO₄, at listed points and over the zone, in our DFT code (14 atoms): 13 s on 16 vCPUs (Intel Xeon).", "HSE06 band edges of SiO₂, at listed points and over the zone, in our DFT code (6 atoms): 9 s on 16 vCPUs (AMD EPYC)."]}